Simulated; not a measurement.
{"formula": "LiRa2ReO6", "space_group": "Fm-3m", "property": "effective masses", "method": {"name": "r²SCAN without spin–orbit coupling or phonons, as the bare bands' conductivity masses, averaged over each edge's carriers at 300 K", "program": "The DFT code and BoltzTraP2 26.3.1"}, "notes": ["The distance to the next band is the least at one k-point, among the states within 0.1 eV of the edge.", "Spin–orbit coupling on its heavy atoms can change the masses markedly.", "The remaining notes are on the crystal's structure and ground state.", "Nearly all the compounds of Ra from which the hull is built are copies of like elements' compounds, so a missing competing phase is likelier than usual.", "The gap in r²SCAN is typically 20 to 30% too narrow, by our tests."], "caution": "Some of these results are doubtful; see the notes after them.", "structure": {"cell": {"a": 8.289}, "sites": [["Li", "4a", 0, 0, 0], ["Ra", "8c", 0.25, 0.25, 0.25], ["Re", "4b", 0.5, 0.5, 0.5], ["O", "24e", 0.2725, 0, 0]], "relaxed_in": "r²SCAN", "starting_structure": "a guess, made by putting other elements into another crystal's structure, with its cell estimated from like compounds, by learned potentials and a fit to DFT's volumes"}, "values": {"electron_mass_mₑ": 1.1, "electron_density_of_states_mass_mₑ": 2.2, "effective_density_of_conduction_states_at_300_K_per_cm3": 8.4e+19, "conduction_bottom_at": "X", "distance_to_the_next_conduction_band_eV": 0.77, "hole_mass_mₑ": 3.6, "hole_density_of_states_mass_mₑ": 15, "effective_density_of_valence_states_at_300_K_per_cm3": 1.5e+21, "valence_top_at": "Γ", "distance_to_the_next_valence_band_eV": 0.0}, "ground_state": {"method": "r²SCAN", "program": "dft", "energy_above_hull_meV_per_atom": 0, "magnetic_order": "none"}, "notes_on_the_results": {"notes": ["Three bands meet at the valence top, to within 5 meV."], "on_the_method": {"known_error": "We have no test on bands as narrow as its holes', whose masses depend strongly on the functional, and whose real carriers often hop as small polarons, while in our tests the electrons' masses of 12 semiconductors were 8% off HSE06's."}}, "run_times": {"this_property": ["r²SCAN single point with band energies, 3 runs (10 atoms, 4×4×4 k-mesh): from 5 s (bands at 1 k-point) to 20 s (bands at 116 k-points) on 4 vCPUs (Intel Xeon), summing to 33 s.", "r²SCAN single point with band energies, 3 runs (10 atoms, 4×4×4 k-mesh): from 9 s (bands at 197 k-points) to 11 s (bands at 320 k-points) on 16 vCPUs, summing to 30 s.", "BoltzTraP2, band interpolation and Boltzmann transport (10 atoms, 8 bands, 301 irreducible k-points): 8 s on 4 vCPUs (Intel Xeon).", "Together these used 11 vCPU-minutes."]}}